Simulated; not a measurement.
{"property": "segregation of a dopant, solute or vacancy to a planar fault", "host": "AlN", "host_structure": "wurtzite", "fault": "inversion domain boundary of the type IDB* on (1 0 -1 0)", "guest": "Ca on a site of Al, at a charge of −1", "series": ["Guests on sites of Al at the inversion domain boundary of the type IDB* on (1 0 -1 0) in wurtzite AlN"], "definition": "A segregation energy is that of the cell with the guest at a site, less that with it at the reference, 9.0 Å from the fault's middle. A negative one means that the fault binds the guest. The two elements change places across the boundary, and one side is shifted by c/2, so that as built no like atoms bond. The cell has a uniform background of opposite charge, and no free carriers. The record is for this charge alone, which needn't be the stable one.", "method": "r²SCAN, with plane waves and PAW, in a fixed periodic cell of 336 sites, in which the faults lie 19 Å apart and the guest 9.3 Å from its images. The learned potential PET-MAD, which knows no charge, relaxed 24 starts, with the guest or its neighbours pushed off each site. r²SCAN relaxed every atom, from each ideal site, shaken and without symmetry. The plane waves faded out smoothly about a cutoff of 510 eV, with Gaussian smearing of 0.01 eV, and energies are taken to zero width. The k-mesh was 2×2×1, shifted off Γ. The DFT code's search for lower electronic states ran on each final structure, and included magnetic ones. HSE06 and PBEsol repeated the main sites as single points on r²SCAN's structures, at 480 and 480 eV. The structures were scaled by 1.002 for PBEsol, which brings the pure host to that functional's own volume. There is no spin–orbit coupling, and no vibration or temperature. Neighbours are listed out to 2.30 Å, or to 1.22 times the nearest one's distance if that is more.", "known_errors": "No segregation energy has been checked against a measurement. Wider or longer cells moved ten guests' energies by 0.003 eV (3%) on average, and at most by 0.019. A search with about three times the starts, and harder shakes, changed one of 32 cases drawn at random by over 0.01 eV: an interstitial H, by 0.08. None of those guests had a lone pair.", "segregation_energy_on_the_site_nearest_the_fault's_middle_eV": {"r2SCAN": -0.128, "HSE06": -0.13, "PBEsol": -0.144}, "agreement": "The methods agree on the sign. They span 0.016, or 12% of their mean size.", "sites": [{"height_ang": -0.94, "segregation_energy_eV": {"r2SCAN": -0.128, "HSE06": -0.13, "PBEsol": -0.144}, "r2SCAN": {"without_the_guest": {"neighbours_ang": "2 N at 1.874, 1 N at 1.883, 1 N at 1.921", "bader_charge_e": 2.5}, "neighbours_ang": "2 N at 2.168, 1 N at 2.189, 1 N at 2.344", "move_off_the_site_ang": 0.24, "bader_charge_e": 1.41, "gap_on_a_mesh_that_misses_the_band_edges_eV": 4.17}}, {"height_ang": -1.8, "segregation_energy_eV": {"r2SCAN": 0.182, "HSE06": 0.175, "PBEsol": 0.159}, "r2SCAN": {"without_the_guest": {"neighbours_ang": "2 N at 1.871, 1 N at 1.890, 1 N at 1.896", "bader_charge_e": 2.51}, "neighbours_ang": "2 N at 2.161, 1 N at 2.209, 1 N at 2.227", "move_off_the_site_ang": 0.04, "bader_charge_e": 1.41, "gap_on_a_mesh_that_misses_the_band_edges_eV": 4.2}}, {"height_ang": -3.61, "segregation_energy_eV": {"r2SCAN": -0.067}, "r2SCAN": {"without_the_guest": {"neighbours_ang": "2 N at 1.887, 2 N at 1.895", "bader_charge_e": 2.5}, "neighbours_ang": "2 N at 2.184, 1 N at 2.211, 1 N at 2.240", "move_off_the_site_ang": 0.09, "bader_charge_e": 1.41, "gap_on_a_mesh_that_misses_the_band_edges_eV": 4.24}}, {"height_ang": -4.5, "segregation_energy_eV": {"r2SCAN": 0.023}, "r2SCAN": {"without_the_guest": {"neighbours_ang": "3 N at 1.888, 1 N at 1.901", "bader_charge_e": 2.5}, "neighbours_ang": "2 N at 2.183, 1 N at 2.199, 1 N at 2.241", "move_off_the_site_ang": 0.06, "bader_charge_e": 1.41, "gap_on_a_mesh_that_misses_the_band_edges_eV": 4.18}}, {"height_ang": -7.19, "segregation_energy_eV": {"r2SCAN": 0.003}, "r2SCAN": {"without_the_guest": {"neighbours_ang": "3 N at 1.888, 1 N at 1.900", "bader_charge_e": 2.5}, "neighbours_ang": "2 N at 2.184, 1 N at 2.198, 1 N at 2.240", "move_off_the_site_ang": 0.07, "bader_charge_e": 1.41, "gap_on_a_mesh_that_misses_the_band_edges_eV": 4.23}}, {"height_ang": 8.98, "role": "the reference", "stands_at_eV": 0.0, "r2SCAN": {"without_the_guest": {"neighbours_ang": "3 N at 1.888, 1 N at 1.900", "bader_charge_e": 2.5}, "neighbours_ang": "2 N at 2.184, 1 N at 2.198, 1 N at 2.240", "move_off_the_site_ang": 0.07, "bader_charge_e": 1.41, "gap_on_a_mesh_that_misses_the_band_edges_eV": 4.24}}], "clean_fault_r2SCAN": {"energy_mJ_per_m2": 245, "expansion_along_the_normal_ang": 0.029, "volume_for_each_site_ang3": 10.42}, "perfect_crystal_r2SCAN": {"space_group": "P6_3mc (186)", "unstrained_cell_to_which_the_indices_refer": {"a_ang": 3.107, "b_ang": 3.107, "c_ang": 4.979, "alpha": 90.0, "beta": 90.0, "gamma": 120.0}, "bulk_modulus_at_fixed_shape_and_sites_GPa": 211, "unstrained_gap_eV": 4.91}, "structures_r2SCAN": {"about": "The atoms are those nearest the guest, in Å from it, with z along the fault's normal.", "cell_ang": [[9.321, 0.0, 0.0], [0.0, 9.958, 0.0], [0.0, 0.0, 37.73]], "at_a_height_of_-0.94_ang": ["Ca 0.000 0.000 0.000", "N -1.808 0.465 -1.102", "N 1.808 0.465 -1.102", "N 0.000 -0.243 2.175", "N 0.000 -2.344 0.039", "N 0.000 2.767 -0.070", "Al 0.000 -2.086 1.885", "Al -1.615 2.286 -0.977", "Al 1.615 2.286 -0.977", "Al 3.131 -0.231 -0.078", "Al -3.131 -0.231 -0.078", "Al -1.596 -0.226 -2.766", "Al 1.596 -0.226 -2.766", "Al -1.568 0.420 2.782", "Al 1.568 0.420 2.782", "Al -1.537 -2.748 -0.893", "Al 1.537 -2.748 -0.893", "Al 0.000 2.895 1.829"], "at_the_reference": ["Ca 0.000 0.000 0.000", "N 1.785 -0.638 1.084", "N -1.785 -0.638 1.085", "N 0.000 -0.646 -2.101", "N 0.000 2.240 0.023", "N 0.000 -2.981 0.019", "Al 0.000 -2.469 -1.834", "Al 1.594 -2.463 0.955", "Al -1.594 -2.463 0.955", "Al 3.127 0.045 0.054", "Al -3.127 0.045 0.054", "Al 1.559 0.043 -2.739", "Al 0.000 2.601 -1.781", "Al -1.558 0.043 -2.739", "Al -1.557 2.601 0.931", "Al 1.558 2.601 0.931", "Al 1.596 0.044 2.759", "Al -1.595 0.044 2.760"]}, "run_times": ["r²SCAN relaxation of the perfect crystal, in the DFT code (4 atoms): 10 s on 8 vCPUs (AMD EPYC).", "a search of a boundary's structures on the learned potential PET-MAD (56 atoms): 50 s on 16 vCPUs (AMD EPYC).", "r²SCAN relaxation of a fault, with single points of it and of the perfect crystal, in the DFT code (56 atoms): 285 s on 16 vCPUs (AMD EPYC).", "a search of a guest's sites and forms on the learned potential PET-MAD (336 atoms): 188 s on 16 vCPUs (Intel Xeon).", "r²SCAN runs of the wide cell without a guest, in the DFT code, 2 runs (336 atoms): 34 to 100 s each on 16 vCPUs (AMD EPYC, Intel Xeon).", "r²SCAN relaxation and single point of a guest at one site, in the DFT code, 6 runs (336 atoms): 276 to 530 s each on 16 vCPUs (AMD EPYC, Intel Xeon).", "HSE06 single points on r²SCAN's structures, in the DFT code (336 atoms): 1,721 s on 32 vCPUs (AMD EPYC).", "PBEsol search for the perfect crystal's volume, in the DFT code (4 atoms): 4 s on 8 vCPUs (AMD EPYC).", "PBEsol single points on r²SCAN's structures, in the DFT code, 3 runs (336 atoms): 146 to 298 s each on 16 vCPUs (Intel Xeon)."]}